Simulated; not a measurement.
{"subject": "A substitution in water: the Al–O bond of [OH2]->[Al+:1](<-[OH2])(<-[OH2])([F])([F])<-[OH2:2], attacked in water by water, with 3 further water molecules", "context": "The etchant is met in rinses and every aqueous bath. Clusters and etchants are crossed systematically, so this needn't be a workable etch, and one step's rate isn't a film's etch rate.", "cluster_smiles": "[OH2]->[Al+:1](<-[OH2])(<-[OH2])([F])([F])<-[OH2:2]", "etchant_smiles": "[OH2:3]", "numbered_atoms": "1 is the centre, 2 leaves it, and 3 or an atom like it attacks. Protons on N, O, S and halogens are free to move, so the names are of the starting forms.", "total_charge": 1, "method": {"search": "A learned potential (OrbMol-v2), with a correction for the solvent that we fitted to DFT, searched at random for the complexes, intermediates and saddles, with protons passing directly or by way of the other molecules. It kept only paths on which the named etchant breaks the named bond, though a water may bind the centre too, and which leave the cluster's other bonds whole. So an attack by another of the molecules, on another bond or on a capping group may be faster. Most of that search ran on a quicker network that we taught to copy the potential, which then refined the lowest. A second search tried more of the waters on each metal, and other ways of sharing them and their protons, at the minima and saddles of the likelier paths, and a third did so again at those that then seemed to decide the barrier. DFT converged those that seemed clearly lower, and ωB97M-V chose among them. B3LYP-D4 binds each of a metal's ligands about 10 kJ/mol more weakly than ωB97M-V. That, and its liking for H₃O⁺, were then allowed for in choosing those forms, the paths and the side wells. All structures are closed shells, so no path by way of radicals, or of the solid's own electrons and holes, was searched.", "structures_and_vibrations": "B3LYP-D4 in PySCF, in a C-PCM continuum of water with SMD's radii (but at least 2 Å for metals), then converged the lowest candidates, followed each saddle downhill to both its ends by relaxations in short steps, and gave the vibrations, by differences of its forces. Its basis is def2-SVP on H to F, and def2-TZVP on heavier atoms without the main groups' f functions, with diffuse functions on N, chalcogens and halogens. Every structure, vibration and energy here is from DFT or beyond. ", "energies": "Final energies are single points by PySCF, in the def2-TZVPD basis with density fitting, in SMD's continuum of water at 25 °C, with SMD18's radii for Br and I and at least 2 Å for each metal. Elements past Kr have def2's scalar-relativistic core potentials, and there is no other relativity, no spin–orbit coupling and no counterpoise correction. The second continuum is C-PCM, with 1.2 times the van der Waals radii (1.32 Å for H, and at least 2.4 Å for metals) and no surface tensions. The values in a vacuum are on the same structures. There most ions with two or more negative charges don't bind their last electrons, which only the basis holds in. CCSD(T) is a composite estimate of its basis limit in a vacuum, with ωB97M-V's solvation energy added: Hartree–Fock in quadruple zeta, MP2's correlation extrapolated from triple and quadruple zeta (both by PySCF), and Psi4's DLPNO-CCSD(T) less its local MP2 in triple zeta, with its normal cut-offs, but for a tight one on pairs and looser ones on triples. The bases are jun-cc-pV(n+d)Z for H, B to F and Al to Cl, cc-pwCVnZ for the d block, and aug-cc-pwCVnZ less its highest diffuse shell for the heavier p block, with core potentials from Cu on. The d block's outer cores and the heavier p block's d shells are correlated, and other cores are frozen. On 14 small reactions of ours, the local approximation was 0.014 eV (0.6% of their mean size) from canonical CCSD(T) on average, and at most 0.04 eV (3%), and bound every complex a little too weakly.", "charges_and_bond_orders": "Charges, Wiberg's bond orders (both in intrinsic atomic orbitals) and frontier levels are ωB97M-V's in SMD. Atoms are numbered by their lines in that point's own structure, and angles are in degrees.", "free_energies": "A free energy adds to each method's energy the zero-point and thermal terms of a rigid rotor and harmonic oscillator, with Grimme's free-rotor entropy for soft modes, at 1 mol/L. Each state is the lowest arrangement that was found for it, with no symmetry number or entropy of conformers, so values are for one bond. Changes of conformer and of hydrogen bonds, the moves of protons away from an intermediate's centre or within the reactants' and products' complexes, and a metal's uptake of water are all taken to be fast.", "barriers_and_rates": "The barrier is the largest rise in free energy along the path, from the separate reactants, their complex, or any intermediate that is reached before that rise's top. B3LYP-D4, with estimated thermal terms, judges which minima off the path are so reached. But where such a minimum seemed deep enough to raise the barrier, and its way in lay within about 30 kJ/mol of that top, ωB97M-V at 25 °C settles it for all methods. Every method's barrier is along the path that is lowest by ωB97M-V, which needn't be its own lowest. Rates are Eyring's, with no tunnelling or recrossing. The continuum is that of pure water at 25 °C at every temperature, which is a rough stand-in for a hot or concentrated bath, and its own entropy is counted in the energy. Bringing molecules together costs a gas's entropy here, so a barrier from the separate reactants probably grows too fast with temperature, by roughly 15 kJ/mol in 100 K, and these rates give no reliable activation energy."}, "known_errors": "These calculations missed their check against measurements, in every method. On 31 measured rates of molecules in water, ωB97M-V's barriers are 13 kJ/mol (17%) off on average, which is over a hundredfold in rate. It orders 49 of 53 clearly different pairs of molecules' rates rightly, but its differences are about as far off as the measured ones are large. Against 19 etch rates of Si, Ge and their compounds, each taken as one site's barrier, it's 27 kJ/mol (30%) off, and orders only 16 of 21 clear pairs rightly, so it doesn't predict selectivities. Its 22 activation energies are 30 kJ/mol (51%) too low on average. No molecule tested an oxidation, fluoride's attack on Si, or any bond of Si or Ge but Si–O, and nothing tested HfO₂, ZrO₂, a low-k film or any III–V compound but AlN. For metals, ωB97M-V's barriers are 15 kJ/mol (29%) too low on average for eight exchanges on dissolved Al and Ga. Against nine etch rates of metals' oxides they are 44 (54%) too low, and order only 8 of 14 clear pairs rightly. In our own tests, three new searches in place of the one, with an earlier and less thorough way of following them up, moved 102 barriers by 4 kJ/mol (6%) on average, 13 of them by over 10, and by at most 26. Converging and vibrating the structures again in a triple-zeta basis on every atom moved 21 smaller cases' barriers by 1.2 kJ/mol (1.4%) on average, and by at most 4. The forces leave out the grid's response. Adding it, on a finer grid, moved 34 structures' free energies by 0.3 kJ/mol on average (0.4% of a typical barrier), and by at most 3.", "separate_reactants": {"about": "The zero of every level is the cluster alone at 1 mol/L, and the etchant together with its waters at 13.8 mol/L, which is pure water's 55.3 shared among such clusters, each in the continuum. Its metal has taken up no more water there, so the other levels include any that it then binds.", "cluster": {"centre": "Al2", "centre's_charge": 1.57, "centre's_neighbours": [{"atoms": "Al2–O5", "group": "OH₂, which leaves", "length_ang": 1.964, "bond_order": 0.33, "charge": -0.69, "hydrogen_bonds_accepted": 0}, {"atoms": "Al2–O1", "group": "OH₂", "length_ang": 1.967, "bond_order": 0.33, "charge": -0.69, "hydrogen_bonds_accepted": 0, "angle_from_the_leaving_atom": 90}, {"atoms": "Al2–O3", "group": "OH₂", "length_ang": 1.968, "bond_order": 0.33, "charge": -0.69, "hydrogen_bonds_accepted": 0, "angle_from_the_leaving_atom": 179}, {"atoms": "Al2–O4", "group": "OH₂", "length_ang": 1.965, "bond_order": 0.33, "charge": -0.69, "hydrogen_bonds_accepted": 0, "angle_from_the_leaving_atom": 89}, {"atoms": "Al2–F6", "group": "F", "length_ang": 1.732, "bond_order": 0.48, "charge": -0.7, "hydrogen_bonds_accepted": 0, "angle_from_the_leaving_atom": 90}, {"atoms": "Al2–F7", "group": "F", "length_ang": 1.732, "bond_order": 0.48, "charge": -0.7, "hydrogen_bonds_accepted": 0, "angle_from_the_leaving_atom": 90}], "highest_filled_eV": -12.397, "lowest_empty_eV": 0.394}, "etchant_with_its_waters": {"molecules": "4 H₂O", "highest_filled_eV": -11.552}}, "mechanism": "exchange of water, in which the metal's uptake of water isn't counted as a step of its own", "lowest_path_found": [{"point": "the reactants' complex", "molecules": "AlH₈O₄F₂⁺ + 4 H₂O", "free_energy_at_25_C_kJ_per_mol": {"ωB97M-V": -10.2, "PBE0-D3(BJ)": -17.1, "r²SCAN-D4": -19.5, "LC-ωPBE-D3(BJ)": -8.5, "CCSD(T)": -6.1, "ωB97M-V in C-PCM": -16.8}, "energy_without_thermal_terms_by_ωB97M-V_kJ_per_mol": -69.5, "centre": "Al2", "centre's_charge": 1.54, "centre's_neighbours": [{"atoms": "Al2–O7", "group": "OH₂, which leaves", "length_ang": 1.944, "bond_order": 0.36, "charge": -0.71, "hydrogen_bonds_accepted": 0}, {"atoms": "Al2–O1", "group": "OH₂", "length_ang": 1.946, "bond_order": 0.35, "charge": -0.72, "hydrogen_bonds_accepted": 0, "angle_from_the_leaving_atom": 90}, {"atoms": "Al2–O3", "group": "OH₂", "length_ang": 1.944, "bond_order": 0.35, "charge": -0.72, "hydrogen_bonds_accepted": 0, "angle_from_the_leaving_atom": 92}, {"atoms": "Al2–F5", "group": "F", "length_ang": 1.745, "bond_order": 0.48, "charge": -0.7, "hydrogen_bonds_accepted": 0, "angle_from_the_leaving_atom": 91}, {"atoms": "Al2–F6", "group": "F", "length_ang": 1.759, "bond_order": 0.45, "charge": -0.66, "hydrogen_bonds_accepted": 1, "angle_from_the_leaving_atom": 92}, {"atoms": "Al2–O8", "group": "OH₂", "length_ang": 1.986, "bond_order": 0.32, "charge": -0.69, "hydrogen_bonds_accepted": 0, "angle_from_the_leaving_atom": 180}]}, {"point": "saddle 1", "what": "Between the two ends of its descents, Al2–O7 breaks.", "unstable_mode_per_cm": "79i", "that_mode_mostly_changes": ["Al2–O7"], "free_energy_at_25_C_kJ_per_mol": {"ωB97M-V": 27.9, "PBE0-D3(BJ)": 18.9, "r²SCAN-D4": 20.0, "LC-ωPBE-D3(BJ)": 29.2, "CCSD(T)": 30.9, "ωB97M-V in C-PCM": 29.0}, "energy_without_thermal_terms_by_ωB97M-V_kJ_per_mol": -27.8, "centre": "Al2", "centre's_charge": 1.57, "centre's_neighbours": [{"atoms": "Al2–O7", "group": "OH₂, which leaves", "length_ang": 2.917, "bond_order": 0.09, "charge": -0.73, "hydrogen_bonds_accepted": 1}, {"atoms": "Al2–O1", "group": "OH₂", "length_ang": 1.91, "bond_order": 0.38, "charge": -0.71, "hydrogen_bonds_accepted": 0, "angle_from_the_leaving_atom": 82}, {"atoms": "Al2–O3", "group": "OH₂", "length_ang": 1.936, "bond_order": 0.36, "charge": -0.72, "hydrogen_bonds_accepted": 0, "angle_from_the_leaving_atom": 84}, {"atoms": "Al2–O4", "group": "OH₂", "length_ang": 1.862, "bond_order": 0.41, "charge": -0.75, "hydrogen_bonds_accepted": 0, "angle_from_the_leaving_atom": 72}, {"atoms": "Al2–F5", "group": "F", "length_ang": 1.73, "bond_order": 0.51, "charge": -0.68, "hydrogen_bonds_accepted": 0, "angle_from_the_leaving_atom": 78}, {"atoms": "Al2–F6", "group": "F", "length_ang": 1.719, "bond_order": 0.53, "charge": -0.68, "hydrogen_bonds_accepted": 0, "angle_from_the_leaving_atom": 175}]}, {"point": "the products' complex", "molecules": "AlH₈O₄F₂⁺ + 4 H₂O", "free_energy_at_25_C_kJ_per_mol": {"ωB97M-V": -5.1, "PBE0-D3(BJ)": -11.5, "r²SCAN-D4": -12.0, "LC-ωPBE-D3(BJ)": -4.3, "CCSD(T)": -0.2, "ωB97M-V in C-PCM": -8.0}, "energy_without_thermal_terms_by_ωB97M-V_kJ_per_mol": -64.5, "centre": "Al2", "centre's_charge": 1.53, "centre's_neighbours": [{"atoms": "Al2–O7", "group": "OH₂, which leaves", "length_ang": 4.049, "bond_order": 0, "charge": -0.71, "hydrogen_bonds_accepted": 2}, {"atoms": "Al2–O1", "group": "OH₂", "length_ang": 1.956, "bond_order": 0.35, "charge": -0.72, "hydrogen_bonds_accepted": 0}, {"atoms": "Al2–O3", "group": "OH₂", "length_ang": 1.948, "bond_order": 0.34, "charge": -0.72, "hydrogen_bonds_accepted": 0}, {"atoms": "Al2–O4", "group": "OH₂", "length_ang": 1.966, "bond_order": 0.34, "charge": -0.71, "hydrogen_bonds_accepted": 0}, {"atoms": "Al2–F5", "group": "F", "length_ang": 1.756, "bond_order": 0.48, "charge": -0.7, "hydrogen_bonds_accepted": 0}, {"atoms": "Al2–F6", "group": "F", "length_ang": 1.756, "bond_order": 0.48, "charge": -0.7, "hydrogen_bonds_accepted": 0}, {"atoms": "Al2–O8", "group": "OH₂", "length_ang": 1.953, "bond_order": 0.34, "charge": -0.72, "hydrogen_bonds_accepted": 0}]}], "barrier": {"at_25_C_kJ_per_mol": {"ωB97M-V": 38.1, "PBE0-D3(BJ)": 36.0, "r²SCAN-D4": 39.6, "LC-ωPBE-D3(BJ)": 37.7, "CCSD(T)": 37.0, "ωB97M-V in C-PCM": 45.9}, "range_over_the_methods_kJ_per_mol": 9.9, "that_range_as_percent_of_ωB97M-V's_barrier": 26, "by_ωB97M-V_it_runs": "from the reactants' complex to saddle 1", "its_parts_by_ωB97M-V_kJ_per_mol": {"energy_in_a_vacuum": 98.0, "the_continuum": -56.3, "zero_point_energy": -2.5, "thermal_enthalpy": -0.2, "minus_T_times_entropy": -0.9}, "the_same_rise_by_the_structures'_B3LYP-D4_kJ_per_mol": 29.5}, "rates": [{"celsius": 25, "barrier_by_ωB97M-V_kJ_per_mol": 38.1, "log10_of_the_rate_per_second_in_pure_water": {"ωB97M-V": 6.1, "PBE0-D3(BJ)": 6.5, "r²SCAN-D4": 5.9, "LC-ωPBE-D3(BJ)": 6.2, "CCSD(T)": 6.3, "ωB97M-V in C-PCM": 4.8}}, {"celsius": 80, "barrier_by_ωB97M-V_kJ_per_mol": 38.1, "log10_of_the_rate_per_second_in_pure_water": {"ωB97M-V": 7.2, "PBE0-D3(BJ)": 7.5, "r²SCAN-D4": 7.0, "LC-ωPBE-D3(BJ)": 7.1, "CCSD(T)": 6.8, "ωB97M-V in C-PCM": 6.1}}, {"celsius": 160, "barrier_by_ωB97M-V_kJ_per_mol": 52.4, "log10_of_the_rate_per_second_in_pure_water": {"ωB97M-V": 6.6, "PBE0-D3(BJ)": 7.7, "r²SCAN-D4": 7.6, "LC-ωPBE-D3(BJ)": 6.5, "CCSD(T)": 6.3, "ωB97M-V in C-PCM": 6.5}}], "starts_in_the_search": 10716, "series": ["[OH2]->[Al+:1](<-[OH2])(<-[OH2])([F])([F])<-[OH2:2] with each etchant"], "structures_ang": {"the separate cluster": ["O -1.404 0.557 1.131", "Al 0.103 -0.051 0.023", "O -0.809 0.549 -1.615", "O 1.627 -0.667 -1.054", "O 1.039 -0.669 1.635", "F 0.853 1.502 0.184", "F -0.631 -1.612 -0.135", "H -1.583 1.510 1.190", "H -2.264 0.114 1.035", "H -0.953 1.501 -1.746", "H -1.630 0.101 -1.880", "H 1.497 -1.423 -1.650", "H 2.150 -0.010 -1.542", "H 0.650 -1.395 2.151", "H 1.355 -0.006 2.272"], "the reactants' complex": ["O -1.282 2.016 -0.349", "Al 0.380 1.341 0.406", "O 1.996 0.647 1.234", "O -1.890 -1.875 -0.071", "F 1.262 2.706 -0.231", "F -0.515 0.019 1.144", "O 0.702 0.316 -1.214", "O 0.047 2.400 2.053", "O 0.606 -2.324 -1.027", "O 2.241 -1.962 1.164", "O -2.902 0.274 -1.470", "H -0.343 -2.405 -0.763", "H -1.197 2.792 -0.924", "H 2.140 -0.353 1.216", "H 2.827 1.061 0.952", "H -1.446 -1.227 0.528", "H -2.426 -2.450 0.496", "H 0.716 -0.686 -1.204", "H 1.438 0.611 -1.773", "H 0.051 3.368 1.967", "H -0.730 2.172 2.589", "H 0.731 -2.883 -1.809", "H -1.902 1.368 -0.813", "H 3.144 -2.279 1.006", "H 1.726 -2.223 0.364", "H -2.731 0.160 -2.418", "H -2.643 -0.584 -1.054"], "saddle 1": ["O -1.302 0.780 1.735", "Al -0.634 1.561 0.125", "O 0.425 2.074 -1.412", "O -0.797 -0.124 -0.650", "F 0.234 2.684 1.113", "F -2.063 2.363 -0.392", "O 1.735 0.016 0.840", "O -2.295 -1.626 2.309", "O 2.397 0.373 -1.747", "O -0.031 -2.161 0.859", "O 0.202 -0.787 -2.982", "H -1.033 1.165 2.583", "H -1.709 -0.115 1.911", "H 0.712 3.001 -1.411", "H 1.235 1.518 -1.628", "H -0.558 -0.940 -0.120", "H -0.492 -0.311 -1.592", "H 2.291 0.201 1.611", "H 1.294 -0.840 1.023", "H -3.142 -1.862 1.897", "H -2.420 -1.772 3.261", "H 3.308 0.638 -1.945", "H 2.362 0.146 -0.783", "H -0.802 -2.217 1.467", "H 0.068 -3.036 0.454", "H -0.091 -0.271 -3.749", "H 1.103 -0.456 -2.775"], "the products' complex": ["O 0.739 1.201 2.334", "Al -0.418 -0.252 1.719", "O 0.917 -0.839 0.427", "O -1.560 -1.663 0.965", "F -1.768 0.279 2.707", "F 0.311 -1.344 2.885", "O -1.280 -2.365 -1.626", "O -0.997 1.002 0.338", "O 1.683 0.774 -1.532", "O -0.900 0.286 -2.211", "O 1.836 2.684 0.459", "H 1.417 0.933 2.974", "H 1.195 1.781 1.647", "H 1.287 -0.254 -0.295", "H 1.657 -1.331 0.815", "H -2.510 -1.553 1.132", "H -1.462 -1.941 0.014", "H -1.838 1.438 0.546", "H -2.032 -2.853 -1.999", "H -0.506 -2.931 -1.782", "H -1.017 0.765 -0.634", "H 0.834 0.685 -2.025", "H 2.389 0.497 -2.136", "H -1.080 -0.684 -2.166", "H -1.518 0.657 -2.859", "H 1.867 2.086 -0.323", "H 2.756 2.942 0.625"]}, "run_times": ["search by a learned potential (OrbMol-v2) plus a model of solvation (27 atoms): 836 s on 32 vCPUs (AMD EPYC).", "convergence of saddles, with the descents to their ends, by B3LYP-D4 in C-PCM water, in PySCF (27 atoms): 688 s on 8 vCPUs (Intel Xeon).", "relaxation of the lowest candidates by B3LYP-D4 in C-PCM water, in PySCF, 3 runs (27 atoms): 219 to 385 s each on 8 vCPUs (AMD EPYC, Intel Xeon).", "search by a learned potential (OrbMol-v2) plus a model of solvation, 5 runs (12 to 27 atoms): 147 to 663 s each on 16 vCPUs (AMD EPYC, Intel Xeon).", "vibrations by B3LYP-D4 in C-PCM water, in PySCF, 5 runs (15 to 27 atoms): 134 to 939 s each on 16 vCPUs (AMD EPYC).", "def2-TZVPD single points in PySCF, in four functionals in SMD water, and in ωB97M-V also in C-PCM and a vacuum, 6 runs (12 to 27 atoms): 81 to 1,375 s each on 4 vCPUs (AMD EPYC, Intel Xeon).", "relaxation of the lowest candidates by B3LYP-D4 in C-PCM water, in PySCF, 2 runs (12 to 15 atoms): 133 to 206 s each on 4 vCPUs (AMD EPYC).", "vibrations by B3LYP-D4 in C-PCM water, in PySCF (12 atoms): 235 s on 4 vCPUs (Intel Xeon)."]}